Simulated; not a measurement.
{"formula": "WPd5Pt6", "space_group": "Immm", "property": "Bader charges", "method": {"name": "r²SCAN, with Bader's analysis of the density", "program": "our DFT code", "known_error": "In our tests on over 100 crystals, our DFT code's and VASP's mean charges of an element differed by 0.01 e in the median, and by about 0.3 e at most, in perchlorates, where our DFT code's match a calculation with all the electrons."}, "notes": ["Sites are numbered by element in the order of the structure's list, and are given only where an element's atoms differ by 0.05 e or more.", "A Bader charge is not an oxidation state: in a salt it's usually smaller, and in an alloy it also counts how the atoms share the space.", "Our own script averages the atoms' charges, and gives any maximum of the density on a bond between two like atoms of a non-metal or metalloid to those atoms.", "Electrons between the atoms, as in an electride, count as an atom's unless the density has a maximum there.", "The values leave out spin–orbit coupling."], "structure": {"cell": {"a": 3.905, "b": 7.882, "c": 11.741}, "sites": [["W", "2a", 0, 0, 0], ["Pd", "2d", 0.5, 0, 0.5], ["Pd", "4i", 0, 0, 0.3356], ["Pd", "4j", 0.5, 0, 0.1651], ["Pt", "4h", 0, 0.26, 0.5], ["Pt", "8l", 0, 0.2451, 0.1646]], "relaxed_in": "r²SCAN", "starting_structure": "a guess, made by putting other elements into another crystal's structure, and relaxing or resizing it with learned potentials"}, "values": {"mean_charges_e": {"W": 1.46, "Pd": 0.05, "Pt": -0.28}, "charges_of_unlike_sites_e": {"Pd1": 0.07, "Pd2": 0.1, "Pd3": -0.02, "Pt1": -0.32, "Pt2": -0.26}, "mean_basin_volumes_Å3": {"W": 12.4, "Pd": 14.1, "Pt": 16.3}}, "ground_state": {"method": "r²SCAN", "program": "our DFT code", "energy_above_hull_meV_per_atom": 0, "magnetic_order": "none"}, "run_times": {"this_property": ["Our DFT code, r²SCAN single point with Bader charges (12 atoms, 540 k-points): 24 s on 16 vCPUs (Intel Xeon)."]}}